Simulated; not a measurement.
{"material": "Fddd TiSi₂(010) on C2/m BiSe₂(100)", "family": "metals on semiconductors and insulators", "design": {"substrate": "BiSe2", "film": "TiSi2", "fit": 1}, "method": "One abrupt interface between two stoichiometric slabs in vacuum, at 0 K, with the film strained to the substrate. Indices are on the axes of each space group's standard setting. Each crystal was relaxed beforehand in r²SCAN+rVV10 in VASP. The learned potential PET-MAD ranked its faces and endings, and with D3 chose the arrangement, and but for magnetic metals and some other magnets set the film's thinning and inner displacements and each slab's far face, which DFT holds as they are. r²SCAN+rVV10 in our DFT code (PAW, 480 eV, dipole correction) relaxed up to 6 Å on each side of the interface, and the same atoms of each slab alone, for up to three pairs of endings. The values are those of the pair with the highest work of separation less the cost of its two cuts, which is the potential's less what the bare slabs gain in DFT. Band edges are those of the unstrained bulk crystals in HSE06, plus any spin–orbit shift, lined up by the atoms' potentials in each slab's middle, and followed to the interface along any field there. The spin–orbit shifts of BiSe₂ are HSE06's own, on that build. They're how far the whole zone's edges move, against the mean potential, when the coupling is turned on.", "check_against_measurements": {"summary": "The barriers were compared with published measurements on 249 pairs, whatever face was measured and with a pair's two barriers related by its measured gap, and were 0.45 eV off for electrons and 0.53 for holes (root mean square), with the largest misses on wide gaps. Their differences between two substrates under one metal beat predicting none, though for electrons only narrowly without the gaps of over 5 eV, but those between two metals on one substrate didn't: they were 0.44 eV off against 0.38, though 70% of those measured at 0.2 eV or more had the right sign. The works were compared with those of 62 pairs, mostly from liquid drops on ceramics or glass and then raised by 28% (the median by which the solid metals' calculated surface energies exceed their liquids' measured surface tensions), and were 0.76 J/m² too high on average, most of all on nitrides, SiC and diamond, and their differences were worse than predicting none (1.04 against 0.54 J/m²). The dipole is unchecked. Where two metals' barriers were calculated to differ by 0.65 eV or more, the measured difference was typically a third of that, so a ranking of metals is the calculation's, and may not hold in real contacts. The 25 electron barriers that were calculated at 0.6 eV or less, with 1.5 eV or more for holes, were 0.5 eV too low on average. About a fifth of the library was added after this comparison: most of its magnets, ordered alloys and semimetals, every crystal of over 24 atoms, and those with Pr, Nd or a noble gas. Eleven electron barriers with those metals, seven of them Cr's, were then 0.77 eV off, or 0.43 without Cr on BN, which was 2.2 eV too low. Three more were stopped unfinished.", "properties": {"electron barrier": {"bar": "missed, with an error in a change of substrate of 0.63 eV, against a bar of 0.40 and 1.31 for predicting no change", "least_change_taken_as_resolved": "0.65 eV"}, "hole barrier": {"bar": "missed, with an error in a change of substrate of 0.80 eV, against a bar of 0.40 and 1.71 for predicting no change", "least_change_taken_as_resolved": "0.8 eV"}}, "failed": {"a barrier's change between two metals on one substrate": "an error of 0.44 eV, against a bar of 0.40 and 0.38 for predicting no change", "work of separation": "an error in a change of 1.04 J/m², against a bar of 0.45 and 0.54 for predicting no change"}}, "known_limit": "Against measurements of liquid metals on crystals with a gap, this method's works of separation did worse than predicting no change. They are those of ideal, clean faces, and can be many times the measured ones, above all on diamond, SiC and nitrides. Our DFT code often warns that a k-mesh, which is shifted off Γ, lacks the crystal's symmetry. For 107 bulk crystals with that warning, the HSE06 gaps were within 0.1 eV of VASP's. Its effect on the slabs is untested.", "warnings": ["Nothing tests how far the two crystals would react in time, or whether this interface could be grown. Other faces, endings or oxygen contents can give very different values."], "caution": "Some of these results are doubtful; see the notes after them.", "substrate": {"formula": "BiSe2", "space_group": "C2/m", "lattice_lengths_A": [16.756, 4.162, 12.138], "face": "(100)", "cells_in_the_ending": 1, "outer_planes_before_relaxing": "BiSe, Se at 0.7 Å, Bi at 1.3 Å, Se at 1.7 Å", "on_the_relaxed_bare_face": "each element's outermost atom lies at a depth of 0.0 Å for Se and 1.4 Å for Bi", "hse06_gap_eV": 0.7, "r2scan_rvv10_gap_without_spin_orbit_coupling_eV": 1.05, "spin_orbit_coupling_included": true, "bare_ionisation_energy_eV": 5.37, "bare_electron_affinity_eV": 4.67}, "film": {"formula": "TiSi2", "space_group": "Fddd", "lattice_lengths_A": [4.777, 8.226, 8.508], "face": "(010)", "cells_in_the_ending": 1, "outer_planes_before_relaxing": "Si, Ti at 0.7 Å, Si at 1.4 Å, Si at 2.1 Å", "on_the_relaxed_bare_face": "each element's outermost atom lies at a depth of 0.0 Å for Si and 0.6 Å for Ti", "note": "The lattice lengths are the unstrained crystal's, and the bare levels the strained film's.", "bare_work_function_eV": 4.57}, "fit": "5 cells of TiSi₂(010) on 2 of BiSe₂(100), with [30-1] along [010], in 101.0 Å² and 186 atoms; the film is strained by +0.9% and −1.5% in the plane and +0.4% along its normal", "values": {"electron_barrier_eV": 0.67, "hole_barrier_eV": 0.03, "work_of_separation_J_per_m2": 1.6, "shortest_distance_across_A": 2.34, "interface_dipole_eV": -0.77}, "standard_errors": {"electron_barrier_eV": 0.2, "hole_barrier_eV": 0.2, "interface_dipole_eV": 0.2}, "definitions": {"electron_barrier_eV": "The substrate's conduction edge less the Fermi level.", "hole_barrier_eV": "The Fermi level less the substrate's valence edge.", "work_of_separation_J_per_m2": "The energy to part the interface into two relaxed slabs, with the film still strained.", "shortest_distance_across_A": "The shortest distance between an atom of the substrate and one of the film.", "interface_dipole_eV": "How far joining raises the film's levels against the substrate's, from where a common vacuum level puts them.", "standard_errors": "Rough allowances for tied endings, a field in a slab, charge in r²SCAN's bands or a semimetal's gap on the k-mesh. They aren't statistical, and leave out the method's own error."}, "search": ["the learned potential PET-MAD, with D3's dispersion, relaxed 32 placings, and has a work of separation of 1.75 J/m² for this one", "BiSe₂ ends, before relaxing and in one cell of its face, in BiSe, Se at 0.7 Å, Bi at 1.3 Å, Se at 1.7 Å", "TiSi₂ ends, before relaxing and in one cell of its face, in Si, Ti at 0.7 Å, Si at 1.4 Å, Si at 2.1 Å"], "other_endings": [], "bonding": "shortest distance across 2.34 Å (Si–Se, the film's atom first); contacts within 1.17 times their covalent radii and 0.7 Å of both atoms' shortest: Si–Se 6.9 per nm² at 2.34–2.55 Å, Ti–Se 7.9 per nm² at 2.54–3.10 Å, Si–Bi 3.0 per nm² at 2.80–2.99 Å, Ti–Bi 3.0 per nm² at 3.09–3.30 Å", "structure": {"cell_A": [[-8.324, 0.0, 0.0], [-4.162, -12.138, 0.0], [0.0, 0.0, 51.84]], "symbols": "Se Bi Se Bi Se Se Se Se Bi Se Bi Se Se Bi Se Bi Se Se Se Se Bi Se Bi Se Se Bi Se Bi Se Se Se Se Bi Se Bi Se Se Bi Se Bi Se Se Se Se Bi Se Bi Se Se Bi Se Bi Se Se Se Se Bi Se Bi Se Se Bi Se Bi Se Se Se Se Bi Se Bi Se Se Bi Se Bi Se Se Se Se Bi Se Bi Se Se Bi Se Bi Se Se Se Se Bi Se Bi Se Si Ti Si Si Ti Si Si Ti Si Si Ti Si Si Ti Si Si Ti Si Si Ti Si Si Ti Si Si Ti Si Si Ti Si Si Ti Si Si Ti Si Si Ti Si Si Ti Si Si Ti Si Si Ti Si Si Ti Si Si Ti Si Si Ti Si Si Ti Si Si Ti Si Si Ti Si Si Ti Si Si Ti Si Si Ti Si Si Ti Si Si Ti Si Si Ti Si Si Ti Si Si Ti Si", "substrate_atoms": 96, "positions_from_the_learned_potential_A": [[-8.3, -11.64, 6.63], [-6.77, -7.87, 7.37], [-5.88, -5.54, 7.84], [-6.22, -0.06, 8.42], [-4.15, -2.19, 8.59], [-8.9, -8.07, 9.24], [-4.15, -10.22, 10.23], [-8.31, -3.22, 10.74], [-6.22, -5.24, 11.12], [-6.28, -0.43, 11.82], [-6.24, -9.89, 12.36], [-8.32, -6.96, 12.51], [-6.24, -4.0, 13.59], [-4.16, -1.08, 13.74], [-8.32, -10.55, 14.32], [-8.32, -5.65, 14.9], [-6.24, -7.71, 15.24], [-6.24, -0.87, 15.9], [-6.24, -3.05, 16.86], [-6.24, -8.34, 17.52], [-8.32, -10.41, 17.86], [-4.16, -5.51, 18.45], [-8.32, -2.84, 19.02], [-6.24, -12.05, 19.17], [-8.32, -9.09, 20.25], [-6.24, -6.16, 20.4], [-6.24, -3.5, 20.97], [-6.24, -10.74, 21.56], [-4.16, -0.66, 21.9], [-8.32, -5.96, 22.55], [-4.16, -8.14, 23.52], [-8.32, -1.3, 24.17], [-6.24, -3.36, 24.51], [-6.24, -10.6, 25.1], [-6.24, -7.93, 25.67], [-8.32, -5.0, 25.82], [-6.24, -2.04, 26.9], [-4.16, -11.25, 27.06], [-8.4, -8.56, 27.61], [-8.32, -3.9, 28.27], [-6.24, -5.69, 29.04], [-6.27, -10.94, 29.12], [-6.97, -0.66, 30.11], [-7.27, -4.42, 32.03], [-9.22, -6.48, 31.78], [-5.52, -1.76, 32.99], [-4.39, -11.45, 31.98], [-6.82, -9.27, 32.24], [-4.14, -11.64, 6.63], [-10.93, -7.87, 7.37], [-10.04, -5.54, 7.84], [-2.05, -0.06, 8.42], [-8.31, -2.19, 8.59], [-4.73, -8.07, 9.24], [-8.31, -10.22, 10.23], [-4.15, -3.22, 10.74], [-2.06, -5.24, 11.12], [-2.12, -0.43, 11.82], [-10.41, -9.89, 12.36], [-4.16, -6.96, 12.51], [-2.08, -4.0, 13.59], [-8.32, -1.08, 13.74], [-4.16, -10.55, 14.32], [-4.16, -5.65, 14.9], [-10.41, -7.71, 15.24], [-2.08, -0.87, 15.9], [-2.08, -3.05, 16.86], [-10.41, -8.34, 17.52], [-4.16, -10.41, 17.86], [-8.32, -5.51, 18.45], [-4.16, -2.84, 19.02], [-10.41, -12.05, 19.17], [-4.16, -9.09, 20.25], [-10.41, -6.16, 20.4], [-2.08, -3.5, 20.97], [-10.41, -10.74, 21.56], [-8.32, -0.66, 21.9], [-4.16, -5.96, 22.55], [-8.32, -8.14, 23.52], [-4.16, -1.3, 24.17], [-2.08, -3.36, 24.51], [-10.41, -10.6, 25.1], [-10.41, -7.93, 25.67], [-4.16, -5.0, 25.82], [-2.08, -2.04, 26.9], [-8.32, -11.25, 27.06], [-4.25, -8.56, 27.61], [-4.21, -3.89, 28.28], [-2.05, -5.67, 29.04], [-10.36, -10.77, 29.1], [-2.85, -0.89, 29.99], [-3.71, -4.25, 32.18], [-5.17, -6.71, 32.24], [-1.24, -2.0, 32.69], [-8.66, -11.56, 31.71], [-11.31, -8.92, 32.1], [-2.35, -3.13, 45.21], [-7.35, -3.1, 44.61], [-1.07, -1.79, 43.74], [-9.43, -4.28, 43.4], [-3.19, -3.06, 42.59], [-7.33, -3.07, 41.85], [-1.1, -1.86, 41.24], [-9.43, -4.28, 40.56], [-3.18, -3.07, 39.84], [-7.35, -3.07, 39.22], [-1.1, -1.86, 38.5], [-9.43, -4.29, 37.81], [-3.2, -3.08, 37.2], [-7.36, -3.07, 36.45], [-5.28, -4.31, 35.63], [-9.47, -4.27, 35.29], [-3.23, -3.03, 34.37], [-7.76, -3.04, 33.89], [-6.52, -5.56, 45.21], [-3.19, -5.53, 44.61], [-5.23, -4.22, 43.74], [-5.27, -6.71, 43.4], [-7.35, -5.49, 42.59], [-3.17, -5.49, 41.85], [-5.26, -4.29, 41.24], [-5.27, -6.71, 40.56], [-7.35, -5.5, 39.84], [-3.18, -5.5, 39.22], [-5.27, -4.29, 38.46], [-5.25, -6.71, 37.78], [-7.34, -5.5, 37.2], [-3.19, -5.49, 36.42], [-9.4, -6.68, 35.76], [-5.25, -6.72, 35.11], [-7.37, -5.5, 34.42], [-2.56, -5.56, 33.73], [-6.52, -10.41, 45.21], [-11.51, -10.38, 44.61], [-5.23, -9.07, 43.74], [-5.27, -11.56, 43.4], [-7.35, -10.35, 42.59], [-11.5, -10.35, 41.85], [-5.26, -9.14, 41.24], [-5.27, -11.57, 40.56], [-7.35, -10.35, 39.84], [-11.51, -10.35, 39.22], [-5.26, -9.13, 38.46], [-5.26, -11.56, 37.79], [-7.33, -10.35, 37.21], [-11.5, -10.34, 36.43], [-9.4, -11.59, 35.79], [-5.27, -11.51, 35.23], [-7.4, -10.35, 34.45], [-10.51, -10.47, 33.85], [-10.68, -7.99, 45.21], [-7.35, -7.96, 44.61], [-9.39, -6.64, 43.74], [-9.43, -9.14, 43.4], [-3.19, -7.92, 42.59], [-7.33, -7.92, 41.85], [-9.43, -6.71, 41.24], [-9.43, -9.14, 40.56], [-3.18, -7.92, 39.84], [-7.35, -7.92, 39.22], [-9.43, -6.71, 38.49], [-9.42, -9.14, 37.88], [-3.18, -7.92, 37.21], [-7.32, -7.92, 36.46], [-5.26, -9.12, 35.64], [-9.38, -9.09, 35.41], [-3.12, -7.95, 34.45], [-7.88, -7.86, 33.87], [-6.52, -0.7, 45.21], [-3.19, -0.67, 44.61], [-9.39, -11.5, 43.74], [-5.27, -1.85, 43.4], [-7.35, -0.64, 42.59], [-3.17, -0.64, 41.85], [-9.43, -11.57, 41.24], [-5.27, -1.86, 40.56], [-7.35, -0.64, 39.84], [-3.18, -0.64, 39.22], [-9.43, -11.56, 38.49], [-5.27, -1.86, 37.9], [-7.34, -0.63, 37.22], [-3.19, -0.65, 36.49], [-1.11, -1.82, 35.82], [-5.28, -1.86, 35.41], [-7.37, -0.62, 34.47], [-2.98, -0.58, 33.92]], "relaxed_positions_A": [[-8.3, -11.64, 6.63], [-6.77, -7.87, 7.37], [-5.88, -5.54, 7.84], [-6.22, -0.06, 8.42], [-4.15, -2.19, 8.59], [-8.9, -8.07, 9.24], [-4.15, -10.22, 10.23], [-8.31, -3.22, 10.74], [-6.22, -5.24, 11.12], [-6.28, -0.43, 11.82], [-6.24, -9.89, 12.36], [-8.32, -6.96, 12.51], [-6.24, -4.0, 13.59], [-4.16, -1.08, 13.74], [-8.32, -10.55, 14.32], [-8.32, -5.65, 14.9], [-6.24, -7.71, 15.24], [-6.24, -0.87, 15.9], [-6.24, -3.05, 16.86], [-6.24, -8.34, 17.52], [-8.32, -10.41, 17.86], [-4.16, -5.51, 18.45], [-8.32, -2.84, 19.02], [-6.24, -12.05, 19.17], [-8.32, -9.09, 20.25], [-6.24, -6.16, 20.4], [-6.24, -3.5, 20.97], [-6.24, -10.74, 21.56], [-4.16, -0.66, 21.9], [-8.32, -5.96, 22.55], [-4.16, -8.14, 23.52], [-8.32, -1.3, 24.17], [-6.24, -3.36, 24.51], [-6.24, -10.6, 25.1], [-6.24, -7.93, 25.67], [-8.32, -5.0, 25.82], [-6.24, -2.04, 26.9], [-4.16, -11.25, 27.06], [-8.38, -8.57, 27.62], [-8.3, -3.84, 28.24], [-6.26, -5.65, 29.03], [-6.24, -10.99, 29.16], [-6.94, -0.64, 30.15], [-7.28, -4.42, 32.02], [-9.24, -6.43, 31.51], [-5.5, -1.75, 33.0], [-4.41, -11.42, 32.01], [-6.81, -9.26, 32.23], [-4.14, -11.64, 6.63], [-10.93, -7.87, 7.37], [-10.04, -5.54, 7.84], [-2.05, -0.06, 8.42], [-8.31, -2.19, 8.59], [-4.73, -8.07, 9.24], [-8.31, -10.22, 10.23], [-4.15, -3.22, 10.74], [-2.06, -5.24, 11.12], [-2.12, -0.43, 11.82], [-10.41, -9.89, 12.36], [-4.16, -6.96, 12.51], [-2.08, -4.0, 13.59], [-8.32, -1.08, 13.74], [-4.16, -10.55, 14.32], [-4.16, -5.65, 14.9], [-10.41, -7.71, 15.24], [-2.08, -0.87, 15.9], [-2.08, -3.05, 16.86], [-10.41, -8.34, 17.52], [-4.16, -10.41, 17.86], [-8.32, -5.51, 18.45], [-4.16, -2.84, 19.02], [-10.41, -12.05, 19.17], [-4.16, -9.09, 20.25], [-10.41, -6.16, 20.4], [-2.08, -3.5, 20.97], [-10.41, -10.74, 21.56], [-8.32, -0.66, 21.9], [-4.16, -5.96, 22.55], [-8.32, -8.14, 23.52], [-4.16, -1.3, 24.17], [-2.08, -3.36, 24.51], [-10.41, -10.6, 25.1], [-10.41, -7.93, 25.67], [-4.16, -5.0, 25.82], [-2.08, -2.04, 26.9], [-8.32, -11.25, 27.06], [-4.25, -8.56, 27.61], [-4.28, -3.81, 28.24], [-2.04, -5.66, 29.07], [-10.38, -10.75, 29.09], [-2.88, -0.96, 29.97], [-3.68, -4.22, 32.2], [-5.14, -6.68, 32.34], [-1.19, -1.94, 32.72], [-8.67, -11.54, 31.59], [-11.3, -8.89, 32.03], [-2.36, -3.12, 45.26], [-7.35, -3.1, 44.67], [-1.07, -1.78, 43.8], [-9.43, -4.28, 43.46], [-3.19, -3.06, 42.65], [-7.34, -3.06, 41.91], [-1.1, -1.85, 41.29], [-9.43, -4.28, 40.62], [-3.19, -3.06, 39.9], [-7.35, -3.06, 39.27], [-1.11, -1.85, 38.55], [-9.44, -4.28, 37.85], [-3.2, -3.08, 37.23], [-7.35, -3.05, 36.47], [-5.28, -4.31, 35.67], [-9.47, -4.26, 35.27], [-3.24, -3.04, 34.41], [-7.7, -3.06, 33.9], [-6.52, -5.55, 45.26], [-3.19, -5.52, 44.67], [-5.23, -4.21, 43.8], [-5.27, -6.7, 43.46], [-7.36, -5.49, 42.65], [-3.17, -5.49, 41.91], [-5.27, -4.28, 41.29], [-5.27, -6.71, 40.62], [-7.35, -5.49, 39.9], [-3.19, -5.49, 39.27], [-5.27, -4.28, 38.51], [-5.26, -6.7, 37.83], [-7.35, -5.49, 37.23], [-3.19, -5.49, 36.43], [-9.4, -6.68, 35.76], [-5.25, -6.73, 35.16], [-7.37, -5.5, 34.47], [-2.49, -5.6, 33.67], [-6.52, -10.41, 45.26], [-11.52, -10.38, 44.67], [-5.23, -9.07, 43.8], [-5.27, -11.56, 43.46], [-7.36, -10.34, 42.65], [-11.5, -10.34, 41.91], [-5.27, -9.14, 41.29], [-5.27, -11.56, 40.62], [-7.35, -10.34, 39.9], [-11.51, -10.35, 39.27], [-5.26, -9.13, 38.5], [-5.27, -11.57, 37.79], [-7.35, -10.34, 37.23], [-11.5, -10.34, 36.44], [-9.4, -11.58, 35.78], [-5.25, -11.51, 35.18], [-7.4, -10.33, 34.47], [-10.49, -10.44, 33.82], [-10.68, -7.98, 45.26], [-7.35, -7.95, 44.67], [-9.39, -6.64, 43.8], [-9.43, -9.13, 43.46], [-3.19, -7.91, 42.65], [-7.34, -7.92, 41.91], [-9.43, -6.71, 41.29], [-9.43, -9.13, 40.62], [-3.19, -7.92, 39.9], [-7.35, -7.92, 39.27], [-9.43, -6.7, 38.54], [-9.43, -9.13, 37.91], [-3.17, -7.91, 37.22], [-7.31, -7.91, 36.49], [-5.26, -9.13, 35.71], [-9.37, -9.07, 35.39], [-3.13, -7.95, 34.47], [-7.85, -7.83, 33.84], [-6.52, -0.7, 45.26], [-3.19, -0.67, 44.67], [-9.39, -11.49, 43.8], [-5.27, -1.85, 43.46], [-7.36, -0.63, 42.65], [-3.17, -0.63, 41.91], [-9.43, -11.56, 41.29], [-5.27, -1.85, 40.62], [-7.35, -0.63, 39.9], [-3.19, -0.64, 39.27], [-9.43, -11.55, 38.55], [-5.27, -1.85, 37.94], [-7.34, -0.62, 37.24], [-3.2, -0.64, 36.47], [-1.11, -1.81, 35.85], [-5.27, -1.86, 35.43], [-7.33, -0.62, 34.5], [-2.99, -0.57, 33.89]], "largest_force_eV_per_A": 0.05}, "notes_on_the_results": {"warnings": ["The Fermi level has reached r²SCAN's own valence band, whose carriers hold it back, so the barriers are less sure. The edges are read just behind the relaxed atoms.", "The joined cell has rearranged, moving an atom of Se in BiSe₂ by 3.0 Å, and another search could end elsewhere.", "The crystals have begun to react or mix, and the values include that. These atoms have lost at least half of their shortest bonds to their own crystal, and are bonded to the other: 2 Se of BiSe₂ (from Se to Si).", "Alone, the slab of BiSe₂ has rearranged, moving an atom of Bi by 3.4 Å. Its bare levels are that slab's, and the work is measured against it.", "The comparison with measurements had no search of the whole zone, and took every spin–orbit shift from r²SCAN, so it doesn't test how the edges of BiSe₂ are found here."]}, "run_times": ["structure search with the learned potential PET-MAD and D3 (186 atoms): 510 s on 16 vCPUs (AMD EPYC).", "r²SCAN+rVV10 potentials and edges of a bulk crystal in our DFT code (12 atoms): 14 s on 16 vCPUs (AMD EPYC).", "HSE06 band edges of a bulk crystal in our DFT code (12 atoms): 15 s on 16 vCPUs (AMD EPYC).", "r²SCAN+rVV10 relaxation of a slab in our DFT code, 3 runs (90 to 186 atoms): 196 to 833 s each on 16 vCPUs (Intel Xeon).", "r²SCAN+rVV10 single point of a slab in our DFT code (186 atoms): 325 s on 60 vCPUs (Intel Xeon).", "r²SCAN+rVV10 single point of a slab in our DFT code, 2 runs (90 to 96 atoms): 89 to 191 s each on 16 vCPUs (AMD EPYC, Intel Xeon).", "HSE06 band edges of BiSe₂, at listed points and over the zone, in our DFT code (12 atoms): 23 s on 16 vCPUs (AMD EPYC).", "HSE06 band edges of BiSe₂ over the zone, without and with spin–orbit coupling, each started from r²SCAN, in our DFT code (12 atoms): 514 s on 16 vCPUs (Intel Xeon)."]}